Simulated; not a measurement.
{"series": "Wet etching by H₃O⁺ (hydrolysis), with 2 further water molecules: Si–OSiH₃, with F or OSiH₃ on the centre", "what_changes": "the number of OSiH₃ groups on the centre", "about": "These values are gathered from the members' own records, and the series may have further members that aren't given here. A pair of members is compared in the methods that have both. The methods disagree on it if two put it in opposite orders, each by more than any stated margin, and it's otherwise too close to tell if one is within that margin. Signs are counted likewise. A percentage is null where the mean size is within the margin. Agreement between methods doesn't show that they're right.", "quantities": [{"quantity": "the free-energy barrier at 25 °C, in kJ/mol, as the largest rise from the separate reactants, their complex or an intermediate", "methods_and_checks": ["Each cluster is a free molecule, whose name gives the bond that breaks after a dash, or as atoms 1 and 2 of its SMILES, and one step's rate isn't a film's etch rate. The functionals' values are def2-TZVPD single points by PySCF 2.15.1, in SMD water unless another continuum is named, on B3LYP-D4's structures, which a learned potential proposed, and with B3LYP-D4's vibrations. Any CCSD(T) is Psi4 1.11's DLPNO, with MP2's correction to the basis limit and ωB97M-V's solvation. The separate reactants are the cluster alone, and the etchant with its waters, each at 1 mol/L but for water, which is pure. Every method's barrier is along the path whose top is the lowest found by ωB97M-V, though it may start from a minimum beside that path, and every method's highest free energy is on that same path, which needn't be the lowest by the other methods. These calculations missed their check against measurements. ωB97M-V's barriers are 13 kJ/mol (17%) off on average for molecules in water, and order 49 of 53 clearly different pairs rightly, but its differences are about as far off as the measured ones are large. Against films' etch rates it's 27 kJ/mol (30%) off for Si, Ge and their compounds, and 44 (54%) too low for metals' oxides. It orders only 24 of 35 clear pairs of films rightly, and wrongly makes nitride faster than silica in dilute HF, and Ge slower than Si in H₂O₂.", "H₃O⁺ has to stay beside the bond, and one of its own few waters attacks, so its barrier is probably higher than in a bath. ", "Water's own path also runs in such a bath, so a barrier above water's doesn't mean that this etchant slows the step."], "members": [{"member": "SiF₃–OSiH₃", "note": "Associative. Its record lists a doubt.", "PBE0-D3(BJ)": 66.9, "r²SCAN-D4": 62.4, "LC-ωPBE-D3(BJ)": 67.0, "CCSD(T)": 79.6, "ωB97M-V in C-PCM": 90.7}, {"member": "Si(OSiH₃)F₂–OSiH₃", "note": "Associative. Its record lists a doubt.", "PBE0-D3(BJ)": 88.2, "r²SCAN-D4": 83.6, "LC-ωPBE-D3(BJ)": 86.3, "CCSD(T)": 91.8, "ωB97M-V in C-PCM": 90.3}]}, {"quantity": "the path's highest free energy above the separate reactants at 25 °C, in kJ/mol", "methods_and_checks": ["Each cluster is a free molecule, whose name gives the bond that breaks after a dash, or as atoms 1 and 2 of its SMILES, and one step's rate isn't a film's etch rate. The functionals' values are def2-TZVPD single points by PySCF 2.15.1, in SMD water unless another continuum is named, on B3LYP-D4's structures, which a learned potential proposed, and with B3LYP-D4's vibrations. Any CCSD(T) is Psi4 1.11's DLPNO, with MP2's correction to the basis limit and ωB97M-V's solvation. The separate reactants are the cluster alone, and the etchant with its waters, each at 1 mol/L but for water, which is pure. Every method's barrier is along the path whose top is the lowest found by ωB97M-V, though it may start from a minimum beside that path, and every method's highest free energy is on that same path, which needn't be the lowest by the other methods. These calculations missed their check against measurements. ωB97M-V's barriers are 13 kJ/mol (17%) off on average for molecules in water, and order 49 of 53 clearly different pairs rightly, but its differences are about as far off as the measured ones are large. Against films' etch rates it's 27 kJ/mol (30%) off for Si, Ge and their compounds, and 44 (54%) too low for metals' oxides. It orders only 24 of 35 clear pairs of films rightly, and wrongly makes nitride faster than silica in dilute HF, and Ge slower than Si in H₂O₂.", "H₃O⁺ has to stay beside the bond, and one of its own few waters attacks, so its barrier is probably higher than in a bath. ", "Water's own path also runs in such a bath, so a barrier above water's doesn't mean that this etchant slows the step."], "members": [{"member": "SiF₃–OSiH₃", "PBE0-D3(BJ)": 66.9, "r²SCAN-D4": 62.4, "LC-ωPBE-D3(BJ)": 67.0, "CCSD(T)": 79.6, "ωB97M-V in C-PCM": 90.7}, {"member": "Si(OSiH₃)F₂–OSiH₃", "PBE0-D3(BJ)": 88.2, "r²SCAN-D4": 83.6, "LC-ωPBE-D3(BJ)": 86.3, "CCSD(T)": 91.8, "ωB97M-V in C-PCM": 90.3}]}]}